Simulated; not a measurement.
{"formula": "Fr2Rh3S4", "space_group": "Fmmm", "property": "magnetic ground state among collinear orders", "method": {"name": "r²SCAN+rVV10", "program": "dft", "known_error": "On insulators without a U in our tests, it told rightly whether a magnet has a net moment or is an antiferromagnet in 124 of 135, missed measured ordered moments by 0.4 μB on average, and gave an order to 9 of 22 that really have none."}, "notes": ["The moments are spins alone, and a site's is that within a sphere whose radius is about 0.4 of its atom's shortest bond.", "A label such as Rh1 counts that element's sites, in the structure's order.", "The values with spin–orbit coupling rest on a further run, with no atom moved and the spins started along c. All the others leave it out.", "Nearly all the compounds of Fr from which the hull is built are copies of like elements' compounds, so a missing competing phase is likelier than usual.", "The magnetic orders were compared without spin–orbit coupling, which is strong on Rh, and can change which is lowest."], "caution": "Some of these results are doubtful; see the notes after them.", "structure": {"cell": {"a": 6.066, "b": 10.371, "c": 14.937}, "sites": [["Fr", "8i", 0, 0, 0.3366], ["Rh", "4a", 0, 0, 0], ["Rh", "8e", 0.25, 0.25, 0], ["S", "16m", 0, 0.1673, 0.104]], "relaxed_in": "r²SCAN+rVV10", "starting_structure": "a guess, made by putting other elements into another crystal's structure, with its cell estimated from like compounds, by learned potentials and a fit to DFT's volumes"}, "values": {"magnetic_order": "ferromagnetic", "kind_of_order_is_decided_in_this_method": false, "net_moment_μB_per_formula_unit": 3.0, "magnetisation_T": 0.15, "site_moments_μB": {"Rh1": 0.72, "Rh2": 0.72, "S": 0.12}, "with_spin_orbit": {"sizes_of_spin_moments_μB": {"Rh": 0.72}, "net_spin_moment_μB_per_formula_unit": 2.99}, "without_it_on_the_same_k_points": {"sizes_of_spin_moments_μB": {"Rh": 0.72}, "net_spin_moment_μB_per_formula_unit": 3.0}, "list_of_orders": [{"order": "spins opposed in none of the Rh1–Rh2 pairs at 3.00 Å, none of the Rh2–Rh2 pairs at 3.03 Å and all at 7.47 Å", "energy_meV_per_magnetic_atom": -0.3}, {"order": "parallel spins", "energy_meV_per_magnetic_atom": 0}, {"order": "spins opposed in half of the Rh1–Rh2 pairs at 3.00 Å, none of the Rh2–Rh2 pairs at 3.03 Å and none at 7.47 Å", "energy_meV_per_magnetic_atom": 27}, {"order": "spins opposed in all of the Rh1–Rh2 pairs at 3.00 Å, none of the Rh2–Rh2 pairs at 3.03 Å and all at 7.47 Å (0.4 μB on Rh)", "energy_meV_per_magnetic_atom": 76}]}, "ground_state": {"method": "r²SCAN+rVV10", "program": "dft", "energy_above_hull_meV_per_atom": 0}, "notes_on_the_results": {"notes": ["By their coarse meshes of k-points, the list's energies can be several meV off.", "The magnetic order is undecided, since the lowest states are too close to rank with confidence. One of them has opposed spins and no net moment, and the values are for another.", "No state is clearly lower than this one, of those found from 12 collinear starts. The list's distances and energies, per Rh, are from rougher runs with fewer k-points, on the structure relaxed from parallel spins. With the full k-points, and relaxed only where that promised a gain, the best other state lies 0.3 meV per Rh lower. That is so slight that parallel spins are shown by convention. The list leaves out further states, from +27 up.", "Calculated moments can open a gap as narrow as this crystal's in one that is really a metal, as r²SCAN's do in TaSe₂, though a real gap may also be wider."]}}